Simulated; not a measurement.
{"formula": "RaGdCuSe3", "space_group": "Cmcm", "property": "orbital make-up of the electronic states", "method": {"name": "r²SCAN+rVV10, with Löwdin's projections of the states", "program": "our DFT code", "known_error": "In our tests on 61 crystals, our DFT code and VASP agreed within 0.05 eV on a centre and 1 point on a share nine times in ten, but another choice of orbitals often changes a share by 10 to 60% of itself, and typically moves a centre by 0.1 eV, or by 0.3 for an early metal's d and 0.7 for a metal's p."}, "notes": ["Our DFT code projects the states on free atoms' orbitals, made orthogonal by Löwdin's method, and our own script averages over energy, so counts and shares are approximate.", "A shell's centre is the mean energy of the middle 80% of its filled states, over all its element's atoms, and its marks are the means around their 10% and 90% points. Its count includes its share of the bonds, so a formally empty shell has one too.", "r²SCAN puts Gd's filled 4f states about 3 eV too high, and its empty ones too low.", "Energies are from the valence-band top, and states are counted down to −12 eV, or −17 for Gd 5d and Se 4p. A shell may have gaps between its marks, so its centre is a mean and needn't be a level. Weight in a distant band can pull a mark far out, and the centre too.", "The shares of the highest filled and the lowest empty state are means over any states that are degenerate with them. Those within 0.3 eV can differ, since a flatter band nearby can outweigh that state.", "The rest of the states lies in shells that aren't named, such as most elements' outer s, or in no orbital, as between the atoms. Most metals' empty p shells aren't projected on, so their neighbours' counts and shares take in part of that weight.", "The empty d shell of Ra is projected on for the shares, and not for the counts.", "The d shells of Ra and Gd are wide enough to take in part of the neighbours' states, so their weight in the filled states can be too high.", "These states are calculated without spin–orbit coupling, which would split Gd 4f and Se 4p.", "The remaining notes are on the crystal's structure and ground state.", "Nearly all the compounds of Ra from which the hull is built are copies of like elements' compounds, so a missing competing phase is likelier than usual.", "The gap in r²SCAN+rVV10 is typically 20 to 30% too narrow, by our tests.", "r²SCAN+rVV10 can choose the wrong magnetic order, or give one to a crystal that really has none."], "structure": {"cell": {"a": 4.204, "b": 14.233, "c": 10.713}, "sites": [["Ra", "4c", 0, 0.2558, 0.25], ["Gd", "4a", 0, 0, 0], ["Cu", "4c", 0, 0.5346, 0.25], ["Se", "4c", 0, 0.9367, 0.25], ["Se", "8f", 0, 0.3671, 0.5615]], "relaxed_in": "r²SCAN+rVV10", "starting_structure": "a guess, made by putting other elements into another crystal's structure, with its cell estimated from like compounds, by learned potentials and a fit to DFT's volumes"}, "values": {"filled_shells": {"Gd 5d": {"electrons_per_atom": 1.9, "centre_eV": null, "lower_mark_eV": null, "upper_mark_eV": -1.1}, "Gd 4f": {"electrons_per_atom": 7.1, "centre_eV": -4.89, "lower_mark_eV": -4.9, "upper_mark_eV": -4.8}, "Cu 3d": {"electrons_per_atom": 9.8, "centre_eV": -1.73, "lower_mark_eV": -3.1, "upper_mark_eV": -0.6}, "Se 4p": {"electrons_per_atom": 5.0, "centre_eV": -2.59, "lower_mark_eV": -4.2, "upper_mark_eV": -0.8}}, "shares_within_0.3_eV_of_the_valence_band_top_percent": {"Se 4p": 54, "Cu 3d": 38, "Gd 4f": 2, "Gd 5d": 2, "Ra 6d": 2, "the rest": 2}, "shares_within_0.3_eV_of_the_conduction_band_bottom_percent": {"Gd 5d": 48, "Ra 6d": 35, "Se 4p": 5, "Cu 3d": 4, "Gd 4f": 3, "the rest": 6}, "shares_of_the_highest_filled_state_percent": {"Se 4p": 60, "Cu 3d": 35, "Gd 4f": 3, "the rest": 1}, "shares_of_the_lowest_empty_state_percent": {"Gd 5d": 47, "Ra 6d": 38, "Cu 3d": 5, "Se 4p": 4, "the rest": 6}}, "ground_state": {"method": "r²SCAN+rVV10", "program": "our DFT code", "energy_above_hull_meV_per_atom": 0, "magnetic_order": "antiferromagnetic"}, "notes_on_the_results": {"notes": ["Part of Gd 5d lies far down, among the s bands, which pull its lower mark down to −12.0 eV, and can pull its centre too, which comes out at −3.62 eV, so neither is given as a value."]}, "run_times": {"this_property": ["Our DFT code, r²SCAN+rVV10 single point with density of states, 2 runs (24 atoms, 36 k-points, 336-point k-mesh for the density of states, spin-polarised): 3.0 to 5.2 min each on 16 vCPUs.", "Of these, the runs added for the analysis of the shells (methods run: r²SCAN+rVV10) used 83 vCPU-minutes.", "Of these, the runs added for the analysis of the band edges (methods run: r²SCAN+rVV10) used 48 vCPU-minutes.", "A calculation may also rest on runs that weren't added for it."]}}